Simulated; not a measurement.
{"title": "Diffusion of Ge through HfN, as an interstitial", "series": ["Ge in conducting nitrides, between the sites", "Guests in HfN, between the sites"], "method": "Plane-wave PAW DFT in our DFT code, in a neutral periodic cell of the ideal crystal, of fixed size, at 0 K, with no zero-point energy or spin–orbit coupling. The learned potentials PET-MAD-S 1.6 and PET-OMat-S 1.0 proposed starting structures, and give none of the values. r²SCAN relaxed them with quicker settings: a 2×2×2 k-mesh, a smearing of 0.2 eV, coarser grids, larger cores for a host's late metals, and plane waves that fade out around 390 eV. r²SCAN's energies are single points at those structures, on a 6×6×6 mesh (interpolated from a coarser one) with that cutoff at 510 eV and a search for lower electronic and magnetic states, and are extrapolated from a smearing of 0.1 eV to none. PBEsol, RPBE and optB86b-vdW gave single points on the coarse mesh, with spin only where r²SCAN has moments and with those structures stretched to each one's own lattice, and take r²SCAN's correction for the mesh.", "search": "As the barrier was high, each potential led a search of its own. In the one that is kept, the potential found 11 forms and tried 75 paths between them. Over both, r²SCAN made 29 relaxations, screened the saddles that could matter by single points, and made 10 climbing-image elastic bands, from bent starts. No saddle's vibrations were calculated. The search lets the guest push out a host atom that stays near, but adds no other defect to the ideal crystal. This is diffusion through the perfect lattice, while in a real film grain boundaries are often much faster.", "definitions": "The migration barrier is the highest saddle of the lowest path found on which the guest can travel without end, over the defect's lowest form. The highest saddle over the guest's own element is the solution energy plus the barrier. The guest comes from diamond-cubic Ge. A relaxation volume is by how much the defect would swell a free crystal, and directions are on the conventional cell's three axes.", "known_errors": "Interstitials' barriers in compounds haven't been checked against measurements. In tests, a final mesh 1.6 times as dense moved 9 barriers by 0.01 eV on average (0.4% of their size, and 0.03 eV at most), and 21 vacancies' formation energies by 0.03 eV on average (1.4% of their size, and 0.13 eV at most). Cells of twice the size moved 14 barriers by 0.09 eV on average (3.0% of their size, and 0.39 eV at most), and 12 vacancies' formation energies by 0.07 eV on average (2.3% of their size, and 0.29 eV at most). VASP in our DFT code's place moved 7 barriers by 0.01 eV on average (0.3% of their size, and 0.02 eV at most), and 4 vacancies' formation energies by 0.01 eV on average (0.3% of their size, and 0.02 eV at most). The search can miss a lower path or form. Of 53 routes that a test searched again, twice as hard and with other potentials, 4 ended with a saddle or a resting form over 0.1 eV lower, and 2 with one that much higher, by up to 23% of the barrier. ", "host": {"name": "HfN", "structure": "rock salt", "space_group": "Fm-3m (225)", "r²SCAN lattice constants, Å": [4.526, 4.526, 4.526], "r²SCAN bulk modulus, GPa": 282, "supercell": "128 sites, at least 12.8 Å from their images", "formation energy, eV per atom": {"r²SCAN": -1.88, "PBEsol": -1.88, "RPBE": -1.46, "optB86b-vdW": -1.88}, "r²SCAN mean Bader charges, e": {"Hf": 2.02, "N": -2.02}, "r²SCAN chemical potentials, in eV from the pure elements'": {"Hf-rich (where N vacancies cost nothing)": {"Hf": -0.43, "N": -3.33}, "N-rich (where Hf vacancies cost nothing)": {"Hf": -1.31, "N": -2.44}}}, "values": {"migration barrier, eV": {"r²SCAN": 3.39, "PBEsol": 3.35, "RPBE": 3.1, "optB86b-vdW": 3.25}, "solution energy, eV": {"r²SCAN": 8.58, "PBEsol": 8.68, "RPBE": 8.19, "optB86b-vdW": 8.56}, "highest saddle over the guest's own element, eV": {"r²SCAN": 11.97, "PBEsol": 12.03, "RPBE": 11.29, "optB86b-vdW": 11.81}, "directions": "That barrier is for travel in all three dimensions.", "agreement": "r²SCAN, PBEsol, RPBE and optB86b-vdW put the migration barrier from 3.10 to 3.39 eV, a spread of 9% of r²SCAN's value."}, "rates": {"about": "Each is log₁₀ of a rate in s⁻¹, as ν exp(−E/kT) with that functional's energy. ν is 4.7 THz, the frequency in a sine-shaped well of the limiting hop's r²SCAN height, length and mass. That leaves out the entropy and the number of equivalent hops, which can add two or more decades, and an error of 0.1 eV is 0.75 decades at 400 °C.", "one interstitial's passages over the highest saddle": {"100 °C": {"r²SCAN": -33.1, "PBEsol": -32.5, "RPBE": -29.2, "optB86b-vdW": -31.2}, "400 °C": {"r²SCAN": -12.7, "PBEsol": -12.4, "RPBE": -10.5, "optB86b-vdW": -11.7}, "800 °C": {"r²SCAN": -3.2, "PBEsol": -3.0, "RPBE": -1.9, "optB86b-vdW": -2.6}}}, "the lowest form, in r²SCAN": {"form": "The guest is on a site of N, 0.11 Å from its centre. An atom of N lies off the sites, 1.84 Å from the guest.", "guest's nearest atoms' distances, Å": {"N": [1.84]}, "guest's Bader charge, e": -1.0, "guest's Bader volume, Å³": 16.3, "guest's moment, μB": 0.0, "relaxation volume, Å³": 24.9, "atoms around the guest (x y z from it, Å)": "N 1.06 1.06 -1.06; Hf 0.08 -2.41 -0.08; Hf -2.41 0.08 -0.08; Hf 0.08 0.08 2.41; Hf 0.03 2.51 -0.02; Hf 2.51 0.03 -0.02; Hf 0.02 0.02 -2.52; N -2.23 0.07 2.23; N 0.07 -2.23 2.23; N -2.23 -2.23 -0.07; N -2.22 2.38 -0.07; N 0.07 -2.23 -2.38; N -2.23 0.07 -2.38; N 2.38 -2.23 -0.07; N 0.07 2.38 2.23; N 2.38 0.07 2.23"}, "the highest saddle, in r²SCAN": {"on a hop in which": "the guest moves 3.02 Å, an atom of N moves 1.69 Å and an atom of N moves 1.69 Å", "guest's nearest atoms' distances, Å": {"N": [1.87, 2.26], "Hf": [2.29, 2.29]}, "guest's Bader charge, e": -0.32, "guest's Bader volume, Å³": 13.5, "guest's moment, μB": 0.0, "relaxation volume, Å³": 28.1, "atoms around the guest (x y z from it, Å)": "N 1.32 -1.32 0.00; N -1.60 1.60 0.00; Hf -1.92 -1.24 0.00; Hf 1.24 1.92 0.00; Hf 0.85 -0.85 -2.25; Hf 0.85 -0.85 2.25; Hf -1.36 1.36 -2.18; Hf -1.36 1.36 2.19; N -1.54 -0.93 -2.30; N 0.93 1.54 -2.30; N 0.93 1.54 2.31; N -1.54 -0.93 2.31; Hf 0.81 -3.27 0.00; Hf 3.27 -0.81 0.00"}, "path": {"about": "Energies here are r²SCAN's with the quicker settings, over form A, which is the lowest with the final ones. These hops can be repeated without end, and each round advances the guest by 1.6 Å along [0 1 1] on average.", "forms": {"A": {"energy, eV": 0.0, "form": "The guest is on a site of N, 0.11 Å from its centre. An atom of N lies off the sites, 1.84 Å from the guest."}}, "hops": [{"from": "A", "to": "A", "in which": "the guest moves 3.02 Å, an atom of N moves 1.69 Å and an atom of N moves 1.69 Å", "top, eV": 3.46}, {"from": "A", "to": "A", "in which": "an atom of N moves 2.0 Å", "top, eV": 1.42}]}, "run_times": ["r²SCAN relaxation of the perfect supercell, in our DFT code (128 atoms): 129 s on 16 vCPUs (AMD EPYC).", "r²SCAN single points at the full cutoff, on the fine mesh with a search for lower electronic states, and on the coarse mesh, in our DFT code, 3 runs (128 to 129 atoms): 49 to 59 s each on one H100.", "single points in PBEsol, RPBE, optB86b-vdW, in our DFT code, 2 runs (128 to 129 atoms): 206 to 1,769 s each on 8 vCPUs (AMD EPYC, Intel Xeon).", "relaxations of a reference crystal or molecule in each functional, in our DFT code, 8 runs (2 to 8 atoms): 8 to 22 s each on 8 vCPUs (AMD EPYC).", "a search for forms and paths with the learned potential PET-OMat-S 1.0, which only proposes structures (129 atoms): 1,893 s on 8 vCPUs (AMD EPYC).", "a stretch of the search for the lowest path, which is many r²SCAN relaxations and elastic bands, in our DFT code, 5 runs (129 atoms): 1,938 to 5,895 s each on 16 vCPUs (AMD EPYC, Intel Xeon).", "a search for forms and paths with the learned potential PET-MAD-S 1.6, which only proposes structures (129 atoms): 5,313 s on 8 vCPUs (AMD EPYC)."]}